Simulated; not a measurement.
{"material": "P-6m2 NbN(10-10) on P4mm PbTiO₃(100)", "family": "metals on semiconductors and insulators", "design": {"substrate": "PbTiO3", "film": "NbN P-6m2", "fit": 1}, "method": "One abrupt interface between two stoichiometric slabs in vacuum, at 0 K, with the film strained to the substrate. Indices are on the axes of each space group's standard setting. Each crystal was relaxed beforehand in r²SCAN+rVV10 in VASP. The learned potential PET-MAD ranked its faces and endings, and with D3 chose the arrangement, and but for magnetic metals and some other magnets set the film's thinning and inner displacements and each slab's far face, which DFT holds as they are. r²SCAN+rVV10 in our DFT code (PAW, 480 eV, dipole correction) relaxed up to 6 Å on each side of the interface, and the same atoms of each slab alone, for up to three pairs of endings. The values are those of the pair with the highest work of separation less the cost of its two cuts, which is the potential's less what the bare slabs gain in DFT. Band edges are those of the unstrained bulk crystals in HSE06, plus any spin–orbit shift from r²SCAN in VASP, lined up by the atoms' potentials in each slab's middle, and followed to the interface along any field there.", "check_against_measurements": {"summary": "The barriers were compared with published measurements on 249 pairs, whatever face was measured and with a pair's two barriers related by its measured gap, and were 0.45 eV off for electrons and 0.53 for holes (root mean square), with the largest misses on wide gaps. Their differences between two substrates under one metal beat predicting none, though for electrons only narrowly without the gaps of over 5 eV, but those between two metals on one substrate didn't: they were 0.44 eV off against 0.38, though 70% of those measured at 0.2 eV or more had the right sign. The works were compared with those of 62 pairs, mostly from liquid drops on ceramics or glass and then raised by 28% (the median by which the solid metals' calculated surface energies exceed their liquids' measured surface tensions), and were 0.76 J/m² too high on average, most of all on nitrides, SiC and diamond, and their differences were worse than predicting none (1.04 against 0.54 J/m²). The dipole is unchecked. Where two metals' barriers were calculated to differ by 0.65 eV or more, the measured difference was typically a third of that, so a ranking of metals is the calculation's, and may not hold in real contacts. The 25 electron barriers that were calculated at 0.6 eV or less, with 1.5 eV or more for holes, were 0.5 eV too low on average. About a fifth of the library was added after this comparison: most of its magnets, ordered alloys and semimetals, every crystal of over 24 atoms, and those with Pr, Nd or a noble gas. Eleven electron barriers with those metals, seven of them Cr's, were then 0.77 eV off, or 0.43 without Cr on BN, which was 2.2 eV too low. Three more were stopped unfinished.", "properties": {"electron barrier": {"bar": "missed, with an error in a change of substrate of 0.63 eV, against a bar of 0.40 and 1.31 for predicting no change", "least_change_taken_as_resolved": "0.65 eV"}, "hole barrier": {"bar": "missed, with an error in a change of substrate of 0.80 eV, against a bar of 0.40 and 1.71 for predicting no change", "least_change_taken_as_resolved": "0.8 eV"}}, "failed": {"a barrier's change between two metals on one substrate": "an error of 0.44 eV, against a bar of 0.40 and 0.38 for predicting no change", "work of separation": "an error in a change of 1.04 J/m², against a bar of 0.45 and 0.54 for predicting no change"}}, "warnings": ["Nothing tests how far the two crystals would react in time, or whether this interface could be grown. Other faces, endings or oxygen contents can give very different values."], "caution": "Some of these results are doubtful; see the notes after them.", "substrate": {"formula": "PbTiO3", "space_group": "P4mm", "lattice_lengths_A": [3.895, 3.895, 4.133], "face": "(100)", "cells_in_the_ending": 1, "outer_planes_before_relaxing": "TiO₂, PbO at 1.9 Å", "on_the_relaxed_bare_face": "each element's outermost atom lies at a depth of 0.0 Å for O, 0.2 Å for Ti and 1.8 Å for Pb", "hse06_gap_eV": 2.86, "r2scan_rvv10_gap_without_spin_orbit_coupling_eV": 2.0, "spin_orbit_coupling_included": true, "bare_ionisation_energy_eV": 6.15, "bare_electron_affinity_eV": 3.29}, "film": {"formula": "NbN", "space_group": "P-6m2", "lattice_lengths_A": [2.948, 2.948, 2.873], "face": "(10-10)", "cells_in_the_ending": 1, "outer_planes_before_relaxing": "N, Nb at 0.9 Å, N at 2.6 Å", "on_the_relaxed_bare_face": "each element's outermost atom lies at a depth of 0.0 Å for N and 0.6 Å for Nb", "note": "The lattice lengths are the unstrained crystal's, and the bare levels the strained film's.", "bare_work_function_eV": 5.53}, "fit": "10 cells of NbN(10-10) on 5 of PbTiO₃(100), with [1-219] along [02-1], in 80.5 Å² and 225 atoms; the film is strained by −0.8% and −4.2% in the plane and +1.4% along its normal", "values": {"electron_barrier_eV": 0.39, "hole_barrier_eV": 2.46, "work_of_separation_J_per_m2": 0.85, "shortest_distance_across_A": 1.92, "interface_dipole_eV": 1.84}, "standard_errors": {"electron_barrier_eV": 0.2, "hole_barrier_eV": 0.2, "interface_dipole_eV": 0.2}, "definitions": {"electron_barrier_eV": "The substrate's conduction edge less the Fermi level.", "hole_barrier_eV": "The Fermi level less the substrate's valence edge.", "work_of_separation_J_per_m2": "The energy to part the interface into two relaxed slabs, with the film still strained.", "shortest_distance_across_A": "The shortest distance between an atom of the substrate and one of the film.", "interface_dipole_eV": "How far joining raises the film's levels against the substrate's, from where a common vacuum level puts them.", "standard_errors": "Rough allowances for tied endings, a field in a slab, charge in r²SCAN's bands or a semimetal's gap on the k-mesh. They aren't statistical, and leave out the method's own error."}, "search": ["the learned potential PET-MAD, with D3's dispersion, relaxed 32 placings of 2 pairs of endings, and has a work of separation of 0.74 J/m² for this one", "PbTiO₃ ends, before relaxing and in one cell of its face, in TiO₂, PbO at 1.9 Å", "NbN ends, before relaxing and in one cell of its face, in N, Nb at 0.9 Å, N at 2.6 Å"], "other_endings": ["in the same DFT with PbTiO₃ ending in PbO, TiO₂ at 1.9 Å, which ranks 0.42 J/m² behind: electron barrier 2.62 eV, hole barrier 0.24 eV, dipole +0.63 eV and work of separation 0.44 J/m², with a bare ionisation energy of 5.13 eV for PbTiO₃ and N–Pb nearest across (its joined cell's furthest atom, of N, moved 0.23 Å; less sure, for charge in r²SCAN's own bands)"], "bonding": "shortest distance across 1.92 Å (Nb–O, the film's atom first); contacts within 1.17 times their covalent radii and 0.7 Å of both atoms' shortest: Nb–O 2.5 per nm² at 1.92–1.93 Å, N–Ti 1.2 per nm² at 2.20 Å, Nb–Ti 2.5 per nm² at 3.53–3.59 Å", "structure": {"cell_A": [[-7.791, 4.133, 0.0], [-3.895, -8.266, 0.0], [0.0, 0.0, 44.8]], "symbols": "Pb O Ti O O Pb O Ti O O Pb O Ti O O Pb O Ti O O Pb O Ti O O Pb O Ti O O Pb O Ti O O Pb O Ti O O Pb O Ti O O Pb O Ti O O Pb O Ti O O Pb O Ti O O Pb O Ti O O Pb O Ti O O Pb O Ti O O Pb O Ti O O Pb O Ti O O Pb O Ti O O Pb O Ti O O Pb O Ti O O Pb O Ti O O Pb O Ti O O Pb O Ti O O Pb O Ti O O Pb O Ti O O Nb N Nb N Nb N Nb N Nb N Nb N Nb N Nb N Nb N Nb N Nb N Nb N Nb N Nb N Nb N Nb N Nb N Nb N Nb N Nb N Nb N Nb N Nb N Nb N Nb N Nb N Nb N Nb N Nb N Nb N Nb N Nb N Nb N Nb N Nb N Nb N Nb N Nb N Nb N Nb N Nb N Nb N Nb N Nb N Nb N Nb N Nb N Nb N Nb N Nb N", "substrate_atoms": 125, "positions_from_the_learned_potential_A": [[-7.78, -4.31, 7.0], [-5.85, -1.55, 6.99], [-5.84, -1.92, 8.83], [-5.85, -3.69, 8.85], [-7.79, -1.55, 8.87], [-7.78, -4.15, 10.86], [-5.85, -1.57, 10.84], [-5.84, -1.9, 12.77], [-5.84, -3.69, 12.77], [-7.79, -1.59, 12.77], [-7.79, -4.12, 14.72], [-5.84, -1.59, 14.72], [-5.84, -1.9, 16.67], [-5.84, -3.69, 16.67], [-7.79, -1.59, 16.67], [-7.79, -4.12, 18.62], [-5.84, -1.59, 18.62], [-5.79, -1.93, 20.54], [-5.81, -3.69, 20.43], [-7.77, -1.62, 20.53], [-7.97, -4.11, 22.69], [-5.77, -1.9, 22.53], [-5.93, -1.89, 24.33], [-5.9, -3.67, 24.77], [-7.78, -1.7, 24.21], [-7.78, -0.17, 7.0], [-5.85, 2.58, 6.99], [-5.84, 2.21, 8.83], [-5.85, 0.44, 8.85], [-7.79, 2.58, 8.87], [-7.78, -0.01, 10.86], [-5.85, 2.56, 10.84], [-5.84, 2.23, 12.77], [-5.84, 0.44, 12.77], [-7.79, 2.54, 12.77], [-7.79, 0.02, 14.72], [-5.84, 2.54, 14.72], [-5.84, 2.23, 16.67], [-5.84, 0.44, 16.67], [-7.79, 2.54, 16.67], [-7.79, 0.02, 18.62], [-5.84, 2.54, 18.62], [-5.88, 2.2, 20.56], [-5.87, 0.43, 20.54], [-7.79, 2.54, 20.45], [-7.82, 0.01, 22.36], [-6.1, 2.42, 22.54], [-5.97, 1.99, 24.37], [-5.84, 0.18, 24.27], [-7.83, 2.57, 24.77], [-3.89, -4.31, 7.0], [-1.95, -1.55, 6.99], [-1.94, -1.92, 8.83], [-1.95, -3.69, 8.85], [-3.9, -1.55, 8.87], [-3.89, -4.15, 10.86], [-1.95, -1.57, 10.84], [-1.95, -1.9, 12.77], [-1.95, -3.69, 12.77], [-3.9, -1.59, 12.77], [-3.9, -4.12, 14.72], [-1.95, -1.59, 14.72], [-1.95, -1.9, 16.67], [-1.95, -3.69, 16.67], [-3.9, -1.59, 16.67], [-3.9, -4.12, 18.62], [-1.95, -1.59, 18.62], [-1.91, -1.83, 20.59], [-1.92, -3.63, 20.57], [-3.87, -1.61, 20.55], [-3.81, -3.99, 22.34], [-1.76, -1.63, 22.56], [-1.9, -2.12, 24.43], [-1.86, -3.84, 24.21], [-3.69, -1.63, 24.43], [-3.89, -0.17, 7.0], [-5.85, -5.68, 6.99], [-5.84, -6.05, 8.83], [-1.95, 0.44, 8.85], [-7.79, -5.69, 8.87], [-3.89, -0.01, 10.86], [-5.85, -5.71, 10.84], [-5.84, -6.04, 12.77], [-1.95, 0.44, 12.77], [-7.79, -5.72, 12.77], [-3.9, 0.02, 14.72], [-5.84, -5.72, 14.72], [-5.84, -6.04, 16.67], [-1.95, 0.44, 16.67], [-7.79, -5.72, 16.67], [-3.9, 0.02, 18.62], [-5.84, -5.72, 18.62], [-5.88, -6.0, 20.58], [-1.94, 0.5, 20.61], [-7.83, -5.72, 20.59], [-3.72, 0.17, 22.93], [-5.88, -5.49, 22.53], [-5.61, -5.69, 24.4], [-1.96, 0.83, 24.39], [-8.13, -5.82, 24.42], [-7.78, 3.96, 7.0], [-9.74, -1.55, 6.99], [-9.73, -1.92, 8.83], [-9.74, -3.69, 8.85], [-3.9, -5.69, 8.87], [-7.78, 4.12, 10.86], [-9.74, -1.57, 10.84], [-9.74, -1.9, 12.77], [-9.74, -3.69, 12.77], [-3.9, -5.72, 12.77], [-3.9, -8.25, 14.72], [-9.74, -1.59, 14.72], [-9.74, -1.9, 16.67], [-9.74, -3.69, 16.67], [-3.9, -5.72, 16.67], [-3.9, -8.25, 18.62], [-9.74, -1.59, 18.62], [-9.75, -1.97, 20.54], [-9.76, -3.73, 20.56], [-3.9, -5.69, 20.55], [-3.93, -8.13, 22.81], [-9.73, -1.59, 22.39], [-9.69, -1.8, 24.36], [-9.8, -3.55, 24.29], [-3.82, -5.66, 24.23], [-7.84, 2.63, 37.81], [-1.61, -2.74, 36.93], [-8.03, 1.19, 35.23], [-9.59, -0.05, 34.36], [-7.84, 2.63, 32.64], [-1.6, -2.74, 31.77], [-8.04, 1.18, 30.03], [-9.59, -0.06, 29.12], [-8.22, -0.25, 27.37], [-1.67, -2.71, 26.69], [-3.55, -6.87, 37.81], [-1.22, 0.15, 36.93], [-11.54, -4.19, 35.23], [-1.41, -1.29, 34.36], [-3.55, -6.87, 32.64], [-1.21, 0.15, 31.77], [-11.53, -4.19, 30.04], [-1.4, -1.3, 29.17], [-7.84, 2.65, 27.29], [-1.23, 0.16, 26.85], [-3.16, -3.98, 37.81], [-4.72, -5.22, 36.93], [-3.36, -5.43, 35.23], [-4.92, -6.67, 34.36], [-3.16, -3.98, 32.64], [-4.72, -5.22, 31.77], [-3.35, -5.43, 30.03], [-4.91, -6.67, 29.2], [-3.55, -6.91, 27.42], [-4.76, -5.29, 26.73], [-2.77, -1.09, 37.81], [-4.33, -2.33, 36.93], [-2.97, -2.53, 35.23], [-4.53, -3.77, 34.36], [-2.77, -1.09, 32.64], [-4.33, -2.33, 31.77], [-2.97, -2.55, 30.04], [-4.53, -3.79, 29.16], [-3.19, -3.99, 27.38], [-4.35, -2.31, 26.85], [-6.28, -6.46, 37.81], [-3.94, 0.57, 36.93], [-2.58, 0.36, 35.23], [-4.14, -0.88, 34.36], [-6.28, -6.46, 32.64], [-3.94, 0.57, 31.77], [-2.57, 0.35, 30.07], [-4.14, -0.88, 29.22], [-2.79, -1.07, 27.47], [-3.95, 0.56, 26.86], [-5.89, -3.57, 37.81], [-7.45, -4.81, 36.93], [-6.09, -5.01, 35.23], [-7.64, -6.25, 34.36], [-5.89, -3.57, 32.64], [-7.45, -4.81, 31.77], [-6.08, -5.01, 30.06], [-7.64, -6.26, 29.24], [-6.3, -6.49, 27.49], [-7.45, -4.84, 26.86], [-5.5, -0.67, 37.81], [-7.06, -1.91, 36.93], [-5.7, -2.12, 35.23], [-7.25, -3.36, 34.36], [-5.5, -0.67, 32.64], [-7.06, -1.91, 31.77], [-5.7, -2.13, 30.05], [-7.24, -3.35, 29.17], [-5.9, -3.58, 27.33], [-7.02, -1.88, 26.75], [-5.11, 2.22, 37.81], [-6.67, 0.98, 36.93], [-5.31, 0.77, 35.23], [-6.86, -0.47, 34.36], [-5.11, 2.22, 32.64], [-6.67, 0.98, 31.77], [-5.31, 0.77, 30.07], [-6.87, -0.46, 29.17], [-5.49, -0.66, 27.47], [-6.63, 1.0, 26.76], [-8.62, -3.15, 37.81], [-10.18, -4.39, 36.93], [-8.81, -4.6, 35.23], [-6.48, 2.43, 34.36], [-8.62, -3.15, 32.64], [-10.17, -4.39, 31.77], [-8.81, -4.59, 30.05], [-6.48, 2.42, 29.19], [-5.1, 2.22, 27.5], [-10.14, -4.41, 26.82], [-8.23, -0.26, 37.81], [-9.79, -1.5, 36.93], [-8.42, -1.71, 35.23], [-9.98, -2.95, 34.36], [-8.23, -0.26, 32.64], [-9.78, -1.5, 31.77], [-8.42, -1.7, 30.03], [-9.97, -2.94, 29.16], [-8.6, -3.17, 27.41], [-9.77, -1.52, 26.61]], "relaxed_positions_A": [[-7.78, -4.31, 7.0], [-5.85, -1.55, 6.99], [-5.84, -1.92, 8.83], [-5.85, -3.69, 8.85], [-7.79, -1.55, 8.87], [-7.78, -4.15, 10.86], [-5.85, -1.57, 10.84], [-5.84, -1.9, 12.77], [-5.84, -3.69, 12.77], [-7.79, -1.59, 12.77], [-7.79, -4.12, 14.72], [-5.84, -1.59, 14.72], [-5.84, -1.9, 16.67], [-5.84, -3.69, 16.67], [-7.79, -1.59, 16.67], [-7.79, -4.12, 18.62], [-5.84, -1.59, 18.62], [-5.85, -1.93, 20.51], [-5.85, -3.69, 20.5], [-7.79, -1.6, 20.55], [-7.88, -3.95, 22.68], [-5.85, -1.71, 22.49], [-5.96, -1.6, 24.27], [-5.89, -3.54, 24.74], [-7.82, -1.55, 24.33], [-7.78, -0.17, 7.0], [-5.85, 2.58, 6.99], [-5.84, 2.21, 8.83], [-5.85, 0.44, 8.85], [-7.79, 2.58, 8.87], [-7.78, -0.01, 10.86], [-5.85, 2.56, 10.84], [-5.84, 2.23, 12.77], [-5.84, 0.44, 12.77], [-7.79, 2.54, 12.77], [-7.79, 0.02, 14.72], [-5.84, 2.54, 14.72], [-5.84, 2.23, 16.67], [-5.84, 0.44, 16.67], [-7.79, 2.54, 16.67], [-7.79, 0.02, 18.62], [-5.84, 2.54, 18.62], [-5.84, 2.23, 20.53], [-5.83, 0.45, 20.56], [-7.78, 2.54, 20.52], [-7.98, 0.08, 22.46], [-5.9, 2.5, 22.55], [-5.7, 2.15, 24.33], [-5.79, 0.35, 24.33], [-7.74, 2.55, 24.73], [-3.89, -4.31, 7.0], [-1.95, -1.55, 6.99], [-1.94, -1.92, 8.83], [-1.95, -3.69, 8.85], [-3.9, -1.55, 8.87], [-3.89, -4.15, 10.86], [-1.95, -1.57, 10.84], [-1.95, -1.9, 12.77], [-1.95, -3.69, 12.77], [-3.9, -1.59, 12.77], [-3.9, -4.12, 14.72], [-1.95, -1.59, 14.72], [-1.95, -1.9, 16.67], [-1.95, -3.69, 16.67], [-3.9, -1.59, 16.67], [-3.9, -4.12, 18.62], [-1.95, -1.59, 18.62], [-1.92, -1.89, 20.53], [-1.94, -3.67, 20.55], [-3.88, -1.59, 20.58], [-3.86, -4.12, 22.56], [-1.83, -1.66, 22.52], [-2.11, -1.98, 24.36], [-2.01, -3.75, 24.3], [-3.88, -1.64, 24.34], [-3.89, -0.17, 7.0], [-5.85, -5.68, 6.99], [-5.84, -6.05, 8.83], [-1.95, 0.44, 8.85], [-7.79, -5.69, 8.87], [-3.89, -0.01, 10.86], [-5.85, -5.71, 10.84], [-5.84, -6.04, 12.77], [-1.95, 0.44, 12.77], [-7.79, -5.72, 12.77], [-3.9, 0.02, 14.72], [-5.84, -5.72, 14.72], [-5.84, -6.04, 16.67], [-1.95, 0.44, 16.67], [-7.79, -5.72, 16.67], [-3.9, 0.02, 18.62], [-5.84, -5.72, 18.62], [-5.86, -6.01, 20.54], [-1.95, 0.47, 20.61], [-7.81, -5.73, 20.58], [-3.8, 0.06, 22.47], [-5.87, -5.68, 22.53], [-5.79, -6.12, 24.32], [-1.94, 0.41, 24.25], [-7.8, -5.8, 24.43], [-7.78, 3.96, 7.0], [-9.74, -1.55, 6.99], [-9.73, -1.92, 8.83], [-9.74, -3.69, 8.85], [-3.9, -5.69, 8.87], [-7.78, 4.12, 10.86], [-9.74, -1.57, 10.84], [-9.74, -1.9, 12.77], [-9.74, -3.69, 12.77], [-3.9, -5.72, 12.77], [-3.9, -8.25, 14.72], [-9.74, -1.59, 14.72], [-9.74, -1.9, 16.67], [-9.74, -3.69, 16.67], [-3.9, -5.72, 16.67], [-3.9, -8.25, 18.62], [-9.74, -1.59, 18.62], [-9.75, -1.92, 20.57], [-9.74, -3.7, 20.62], [-3.91, -5.73, 20.56], [-3.83, -8.13, 22.63], [-9.76, -1.56, 22.46], [-9.77, -1.82, 24.64], [-9.68, -3.58, 24.35], [-3.91, -5.82, 24.37], [-7.82, 2.63, 38.14], [-1.59, -2.74, 37.26], [-8.02, 1.19, 35.56], [-9.58, -0.05, 34.69], [-7.82, 2.63, 32.97], [-1.59, -2.74, 32.1], [-8.01, 1.21, 30.35], [-9.57, -0.05, 29.44], [-8.21, -0.23, 27.68], [-1.65, -2.71, 26.96], [-3.54, -6.87, 38.14], [-1.2, 0.15, 37.26], [-11.52, -4.19, 35.56], [-1.4, -1.29, 34.69], [-3.54, -6.87, 32.97], [-1.2, 0.16, 32.1], [-11.53, -4.21, 30.36], [-1.45, -1.28, 29.59], [-7.8, 2.66, 26.66], [-1.2, 0.17, 27.06], [-3.15, -3.98, 38.14], [-4.71, -5.22, 37.26], [-3.34, -5.43, 35.56], [-4.9, -6.66, 34.69], [-3.15, -3.98, 32.97], [-4.7, -5.22, 32.1], [-3.34, -5.42, 30.37], [-4.89, -6.66, 29.49], [-3.54, -6.9, 27.72], [-4.72, -5.26, 27.0], [-2.76, -1.09, 38.14], [-4.32, -2.33, 37.26], [-2.95, -2.53, 35.56], [-4.51, -3.77, 34.69], [-2.76, -1.09, 32.97], [-4.31, -2.32, 32.1], [-2.95, -2.54, 30.4], [-4.44, -3.79, 29.58], [-3.21, -3.98, 27.77], [-4.32, -2.33, 27.14], [-6.26, -6.46, 38.14], [-3.93, 0.57, 37.26], [-2.56, 0.36, 35.56], [-4.12, -0.88, 34.69], [-6.26, -6.46, 32.97], [-3.92, 0.57, 32.1], [-2.56, 0.36, 30.4], [-4.13, -0.89, 29.53], [-2.71, -1.07, 27.84], [-3.92, 0.57, 27.17], [-5.87, -3.57, 38.14], [-7.43, -4.81, 37.26], [-6.07, -5.01, 35.56], [-7.63, -6.25, 34.69], [-5.87, -3.56, 32.97], [-7.43, -4.8, 32.1], [-6.06, -4.98, 30.37], [-7.62, -6.24, 29.55], [-6.27, -6.44, 27.8], [-7.44, -4.81, 27.15], [-5.48, -0.67, 38.14], [-7.04, -1.91, 37.26], [-5.68, -2.12, 35.56], [-7.24, -3.36, 34.69], [-5.48, -0.67, 32.97], [-7.04, -1.91, 32.1], [-5.69, -2.15, 30.37], [-7.3, -3.33, 29.6], [-5.88, -3.58, 26.66], [-7.03, -1.88, 26.99], [-5.09, 2.22, 38.14], [-6.66, 0.98, 37.26], [-5.29, 0.77, 35.56], [-6.85, -0.47, 34.69], [-5.09, 2.22, 32.97], [-6.65, 0.98, 32.1], [-5.29, 0.77, 30.41], [-6.86, -0.46, 29.47], [-5.48, -0.69, 27.78], [-6.63, 0.99, 27.05], [-8.6, -3.15, 38.14], [-10.16, -4.39, 37.26], [-8.8, -4.6, 35.56], [-6.46, 2.43, 34.69], [-8.6, -3.15, 32.97], [-10.16, -4.39, 32.1], [-8.79, -4.59, 30.41], [-6.4, 2.41, 29.62], [-5.14, 2.22, 27.87], [-10.12, -4.4, 27.08], [-8.21, -0.26, 38.14], [-9.77, -1.5, 37.26], [-8.41, -1.71, 35.56], [-9.96, -2.95, 34.69], [-8.21, -0.26, 32.97], [-9.77, -1.5, 32.1], [-8.41, -1.7, 30.37], [-9.97, -2.94, 29.47], [-8.53, -3.16, 27.8], [-9.76, -1.54, 26.82]], "largest_force_eV_per_A": 0.031}, "notes_on_the_results": {"known_limit": "Against measurements of liquid metals on crystals with a gap, this method's works of separation did worse than predicting no change. They are those of ideal, clean faces, and can be many times the measured ones, above all on diamond, SiC and nitrides. ", "warnings": ["The Fermi level has reached r²SCAN's own conduction band, whose carriers hold it back, so the barriers are less sure. The edges are read just behind the relaxed atoms."]}, "run_times": ["structure search with the learned potential PET-MAD and D3 (225 atoms): 527 s on 16 vCPUs (AMD EPYC).", "r²SCAN+rVV10 potentials and edges of a bulk crystal in our DFT code (5 atoms): 4 s on 16 vCPUs (AMD EPYC).", "HSE06 band edges of a bulk crystal in our DFT code (5 atoms): 10 s on 16 vCPUs (AMD EPYC).", "r²SCAN+rVV10 relaxation of a slab in our DFT code, 5 runs (100 to 225 atoms): 70 to 792 s each on 16 vCPUs (AMD EPYC, Intel Xeon).", "r²SCAN+rVV10 single point of a slab in our DFT code, 2 runs (225 atoms): 295 to 318 s each on 60 vCPUs (AMD EPYC).", "r²SCAN+rVV10 single point of a slab in our DFT code, 3 runs (100 to 125 atoms): 135 to 275 s each on 16 vCPUs (AMD EPYC, Intel Xeon)."]}